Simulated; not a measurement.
{"formula": "YGaGe", "space_group": "I4_1md", "property": "Bader charges", "method": {"name": "r²SCAN, with Bader's analysis of the density", "program": "our DFT code", "known_error": "In our tests on over 100 crystals, our DFT code's and VASP's mean charges of an element differed by 0.01 e in the median, and by about 0.3 e at most, in perchlorates, where our DFT code's match a calculation with all the electrons."}, "notes": ["A Bader charge is not an oxidation state: in a salt it's usually smaller, and in an alloy it also counts how the atoms share the space.", "Our own script averages the atoms' charges, and gives any maximum of the density on a bond between two like atoms of a non-metal or metalloid to those atoms.", "Electrons between the atoms, as in an electride, count as an atom's unless the density has a maximum there."], "caution": "The crystal's structure or ground state is in some doubt; see the notes after the results.", "values": {"mean_charges_e": {"Y": 1.6, "Ga": -0.49, "Ge": -1.11}, "mean_basin_volumes_Å3": {"Y": 16.9, "Ga": 20.5, "Ge": 24.4}}, "structure": {"cell": {"a": 4.16, "c": 14.277}, "sites": [["Y", "4a", 0, 0, 0], ["Ga", "4a", 0, 0, 0.4165], ["Ge", "4a", 0, 0, 0.5828]], "relaxed_in": "r²SCAN", "starting_structure": "a guess, made by putting other elements into another crystal's structure, and relaxing or resizing it with learned potentials"}, "ground_state": {"method": "r²SCAN", "program": "our DFT code", "energy_above_hull_meV_per_atom": 30, "magnetic_order": "none"}, "notes_on_the_results": {"notes": ["The remaining notes are on the crystal's structure and ground state.", "Learned potentials relaxed some other structures of this formula and put them higher, and DFT didn't calculate them, so one may still be lower."]}, "run_times": {"this_property": ["Our DFT code, r²SCAN single point with Bader charges (6 atoms, 800 k-points): 39 s on 4 vCPUs (Intel Xeon)."]}}